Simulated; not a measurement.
{"property": "nucleation of a metal on a surface: a small cluster, flat against heaped", "metal": "Sn", "atoms": 2, "substrate": "monolayer h-BN", "series": ["Sn clusters on monolayer h-BN, by the number of atoms", "Clusters of 2 atoms on monolayer h-BN, by the metal", "Clusters of 2 Sn atoms, by the substrate"], "slab": "It's one free-standing layer. Its cell has 50 atoms.", "method": "Plane-wave PAW DFT, with a dipole correction, a 2×2 k-mesh and 0.03 eV of Gaussian smearing, from which the energies are extrapolated to none. r²SCAN+rVV10 (cutoff 510 eV) chose the structures. PBEsol (510 eV) and rev-vdW-DF2 (510 eV) relaxed those again wherever they give a value, with no wider search. Each of these has its own lattice constant. HSE06+D3(BJ) (510 eV) gives single points on r²SCAN+rVV10's structures. In the DFT code each final energy had a search for lower electronic states with collinear spins, which doesn't try every magnetic order. There is no spin–orbit, zero-point or thermal term, and no vibrations were calculated. The free atom is in each method's lowest state, which needn't be the real atom's.", "search": "The learned potentials PET-MAD-S v1.6.0 and PET-OMat-S v1.0.0 (with D3) and a third one relaxed 350 random, grown and altered starts, and any that split or came within 4.3 Å of its periodic image was dropped. r²SCAN+rVV10 at 450 eV on a 1×1 k-mesh shifted off Γ began to relax 13 of their low structures, and went on with 10, of which 2 had the full settings. A potential also chose some of the relaxations' steps, but every structure here ends on DFT's own forces (at most 0.06 eV/Å, or 0.08 in the other relaxed methods).", "definitions": "A cluster is heaped if an atom sits on top of others, or stands over 1.2 Å above one and clearly further from the slab, so an upright one counts. Any other is called flat, and can be tilted, puckered or even three-dimensional. Either may be a saddle. One under which a bond of the slab has parted counts apart, as reacted. Reactions, alloying and defects weren't searched for. But for their difference, the energies are of the lower of flat and heaped, and a positive binding is a gain.", "known_errors": "This method missed our own marks against measurements. In r²SCAN+rVV10, dimers' binding on metals had a median error of 47% (0.09 eV; always guessing the measured median gives 34%), too strong in 6 of 14, with the right sign in 10 of 11 changes over 0.1 eV. Lone atoms' binding, nearly all on metals, had a median error of 26% (0.53 eV; always guessing the measured median gives 15%), too strong in 21 of 26, with the right sign in 48 of 62 changes over 0.1 eV. Whether the flat cluster of six is the lower gave the observed wetting in 50 of 59 pairs, and wrongly said 'wets' in 9 and 'does not wet' in 0, while guessing that metals alone are wetted gets 50. No nitride, silica or passivated face was among these. A search of twice the effort from another seed, on 25 random pairs of this sort, ended over 0.1 eV lower for 8 of 129 structures and as much higher for 1 (by at most 1.2 eV, or 11% of that one's binding against free atoms). It found 6 forms that the first hadn't, and missed 3. With a denser mesh (and a metal one layer thicker) or a wider sheet, the binding per atom of 12 clusters of four against free atoms moved by at most 0.09 eV (2%). Heaped less flat moved by at most 0.11 eV (10% of its mean size), but for one case whose new search missed the lowest heap, by 2.0 eV.", "doubts": ["Some of these results are doubtful; see the notes after them."], "energies_eV": {"binding per atom, against lone adatoms": {"r²SCAN+rVV10": 0.92, "PBEsol": 1.01, "rev-vdW-DF2": 0.99, "HSE06+D3(BJ)": 0.94}, "binding of the last atom, against a lone adatom": {"r²SCAN+rVV10": 1.84, "PBEsol": 2.03, "rev-vdW-DF2": 1.97, "HSE06+D3(BJ)": 1.88}, "binding per atom, against free atoms": {"r²SCAN+rVV10": 1.47, "PBEsol": 1.5, "rev-vdW-DF2": 1.5, "HSE06+D3(BJ)": 1.53}}, "agreement_on_the_sign": {"binding per atom, against lone adatoms": "all 4 methods agree"}, "forms_not_found": {"heaped": "Of the heaped structures that r²SCAN+rVV10 followed, 7 became flat."}, "structures_in_r²SCAN+rVV10": {"surface_cell_ang": [[12.5, 0.0], [6.25, 10.82]], "flat": {"shape": "a line", "raised_atoms": 0, "distances_between_neighbours_ang": [2.76], "each_atom's_nearest_in_the_slab_ang": ["N 3.43", "N 3.42"], "heights_over_the_clean_slab's_highest_atom_but_H_ang": [3.4, 3.39], "largest_move_of_a_slab_atom_but_H_ang": 0.03, "bader_charge_e": 0.05, "atoms'_Hirshfeld_moments_muB": [0.9, 0.9], "moment_of_the_cell_muB": 2.0, "highest_filled_and_lowest_empty_level_on_the_mesh_from_the_vacuum_eV": [-4.48, -3.76], "binding_within_the_cluster_lifted_off_and_frozen_eV": 2.56, "binding_of_that_frozen_cluster_to_the_slab_eV": 0.39, "distance_to_its_periodic_image_ang": 9.7, "atoms_from_its_middle_ang": ["Sn -0.67 1.21 0.00", "Sn 0.67 -1.21 0.00"], "nearest_slab_atoms_ang": ["N 0.58 -1.10 -3.42", "N -0.67 1.06 -3.42", "B -0.67 2.51 -3.41", "B 1.83 -1.83 -3.41", "B -0.67 -1.83 -3.42", "B -1.92 0.34 -3.41", "B 0.58 0.34 -3.42"]}}, "states_in_HSE06+D3(BJ)": {"flat": {"moment_of_the_cell_muB": 2.0, "highest_filled_and_lowest_empty_level_on_the_mesh_from_the_vacuum_eV": [-4.68, -3.53]}, "clean slab": {"band_edges_from_the_vacuum_on_a_3x3_mesh_through_Gamma_eV": [-6.57, -0.9]}}, "lone_adatom": {"binding_against_the_free_atom_eV": {"r²SCAN+rVV10": 0.55, "PBEsol": 0.49, "rev-vdW-DF2": 0.52, "HSE06+D3(BJ)": 0.59}, "in_r²SCAN+rVV10": {"each_atom's_nearest_in_the_slab_ang": ["N 2.64"], "heights_over_the_clean_slab's_highest_atom_but_H_ang": [2.83], "largest_move_of_a_slab_atom_but_H_ang": 0.19, "bader_charge_e": 0.03, "atoms'_Hirshfeld_moments_muB": [1.7], "moment_of_the_cell_muB": 2.0, "highest_filled_and_lowest_empty_level_on_the_mesh_from_the_vacuum_eV": [-4.13, -2.49]}}, "free_atom's_unpaired_electrons": {"r²SCAN+rVV10": 2.0, "PBEsol": 2.0, "rev-vdW-DF2": 2.0, "HSE06+D3(BJ)": 2.0}, "clean_slab_in_r²SCAN+rVV10": {"band_edges_from_the_vacuum_on_a_3x3_mesh_through_Gamma_eV": [-6.04, -0.84]}, "notes_on_the_results": {"doubts": ["The program questioned the state or energy of the free atom in PBEsol (fractionally_occupied_shell) and the free atom in rev-vdW-DF2 (fractionally_occupied_shell)."]}, "run_times": ["relaxations with a learned potential, and not DFT, 4 runs (51 to 52 atoms): 1 to 8 s each on one shared H100.", "search for a cluster's structures on the learned potential PET-MAD-S v1.6.0, 2 runs (51 to 52 atoms): 94 to 219 s each on 8 vCPUs (AMD EPYC).", "search for a cluster's structures on the learned potential PET-OMat-S v1.0.0, 2 runs (51 to 52 atoms): 85 to 247 s each on 8 vCPUs (AMD EPYC).", "r²SCAN+rVV10 points of a first look at a cluster, in the DFT code, 4 runs (51 to 52 atoms): 26 to 86 s each on 8 vCPUs (AMD EPYC, AMD EPYC 9755, Intel Xeon).", "r²SCAN+rVV10 points of a first look at a cluster (first steps chosen on PET-MAD-S v1.6.0, corrected to them), in the DFT code, 4 runs (51 to 52 atoms): 70 to 177 s each on 8 vCPUs (AMD EPYC, AMD EPYC 9755, Intel Xeon).", "r²SCAN+rVV10 points of a first look at a cluster (first steps chosen on PET-OMat-S v1.0.0, corrected to them), in the DFT code, 10 runs (51 to 52 atoms): 51 to 219 s each on 8 vCPUs (AMD EPYC, AMD EPYC 9755, Intel Xeon).", "r²SCAN+rVV10 points that relax a cluster (first steps chosen on PET-OMat-S v1.0.0, corrected to them), in the DFT code, 7 runs (51 to 52 atoms): 95 to 1,145 s each on 8 vCPUs (AMD EPYC, AMD EPYC 9755, Intel Xeon).", "r²SCAN+rVV10 points that relax a cluster (first steps chosen on PET-MAD-S v1.6.0, corrected to them), in the DFT code, 3 runs (51 to 52 atoms): 229 to 1,053 s each on 8 vCPUs (Intel Xeon).", "r²SCAN+rVV10 points that relax a cluster, with the search for lower states, in the DFT code (52 atoms): 164 s on 16 vCPUs (AMD EPYC).", "r²SCAN+rVV10 points that relax a cluster, with the search for lower states (first steps chosen on PET-MAD-S v1.6.0, corrected to them), in the DFT code, 2 runs (51 to 52 atoms): 192 to 317 s each on 16 vCPUs (AMD EPYC, Intel Xeon).", "PBEsol points that relax a cluster, with the search for lower states, in the DFT code (52 atoms): 244 s on 16 vCPUs (Intel Xeon).", "rev-vdW-DF2 points that relax a cluster, with the search for lower states, in the DFT code (52 atoms): 258 s on 16 vCPUs (Intel Xeon).", "HSE06+D3(BJ) single point of a cluster on its slab, with the search for lower states, in the DFT code, 2 runs (51 to 52 atoms): 143 to 816 s each on 32 vCPUs (AMD EPYC, Intel Xeon).", "r²SCAN+rVV10 single points of a cluster lifted off its slab, with the search for lower states, in the DFT code (2 atoms): 98 s on 8 vCPUs (AMD EPYC).", "r²SCAN+rVV10 scan of a sheet's lattice constant in the DFT code (2 atoms): 7 s on 8 vCPUs (AMD EPYC).", "r²SCAN+rVV10 relaxation of a clean slab (50 atoms): 45 s on 16 vCPUs (AMD EPYC).", "test of whether clusters break a slab's bonds, on the learned potential PET-MAD-S v1.6.0 (54 atoms): 67 s on 4 vCPUs (Intel Xeon).", "test of whether clusters break a slab's bonds, on the learned potential PET-OMat-S v1.0.0 (54 atoms): 56 s on 4 vCPUs (Intel Xeon).", "drawing of a cluster's random starts, 14 runs (51 to 56 atoms): 3 to 4 s each on 4 vCPUs (AMD EPYC, Intel Xeon).", "PBEsol scan of a sheet's lattice constant in the DFT code (2 atoms): 7 s on 8 vCPUs (AMD EPYC).", "PBEsol relaxation of a clean slab, 2 runs (50 atoms): 6 to 28 s each on 16 vCPUs (AMD EPYC).", "PBEsol points that relax a cluster, with the search for lower states (first steps chosen on PET-MAD-S v1.6.0, corrected to them), in the DFT code (51 atoms): 82 s on 16 vCPUs (AMD EPYC).", "rev-vdW-DF2 scan of a sheet's lattice constant in the DFT code (2 atoms): 8 s on 8 vCPUs (AMD EPYC).", "rev-vdW-DF2 relaxation of a clean slab, 2 runs (50 atoms): 8 to 46 s each on 16 vCPUs (AMD EPYC).", "rev-vdW-DF2 points that relax a cluster, with the search for lower states (first steps chosen on PET-MAD-S v1.6.0, corrected to them), in the DFT code (51 atoms): 92 s on 16 vCPUs (AMD EPYC).", "r²SCAN+rVV10 single point of a clean slab, with the search for lower states, in the DFT code (50 atoms): 43 s on 16 vCPUs (AMD EPYC).", "r²SCAN+rVV10 states of a free atom in the DFT code (1 atoms): 259 s on 8 vCPUs (AMD EPYC).", "r²SCAN+rVV10 single point of a clean slab, for its band edges, in the DFT code (50 atoms): 10 s on one H200.", "PBEsol single point of a clean slab, with the search for lower states, in the DFT code (50 atoms): 32 s on 16 vCPUs (AMD EPYC).", "PBEsol states of a free atom in the DFT code (1 atoms): 78 s on 8 vCPUs (AMD EPYC).", "rev-vdW-DF2 single point of a clean slab, with the search for lower states, in the DFT code (50 atoms): 36 s on 16 vCPUs (AMD EPYC).", "rev-vdW-DF2 states of a free atom in the DFT code (1 atoms): 86 s on 8 vCPUs (AMD EPYC).", "HSE06+D3(BJ) single point of a clean slab, with the search for lower states, in the DFT code (50 atoms): 21 s on one H100.", "HSE06+D3(BJ) states of a free atom in the DFT code (1 atoms): 126 s on 8 vCPUs (AMD EPYC).", "HSE06+D3(BJ) single point of a clean slab, for its band edges, in the DFT code (50 atoms): 11 s on one H200."]}